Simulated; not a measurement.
{"formula": "Ti3Fe3Ge2Si", "space_group": "P-62m", "property": "Bader charges", "method": {"name": "r²SCAN, with Bader's analysis of the density", "program": "our DFT code", "known_error": "In our tests on over 100 crystals, our DFT code's and VASP's mean charges of an element differed by 0.01 e in the median, and by about 0.3 e at most, in perchlorates, where our DFT code's match a calculation with all the electrons."}, "notes": ["A Bader charge is not an oxidation state: in a salt it's usually smaller, and in an alloy it also counts how the atoms share the space.", "Our own script averages the atoms' charges, and gives any maximum of the density on a bond between two like atoms of a non-metal or metalloid to those atoms.", "Electrons between the atoms, as in an electride, count as an atom's unless the density has a maximum there.", "The remaining notes are on the crystal's structure and ground state.", "r²SCAN can give a metal moments that are too large, or that the real one lacks, and can choose the wrong order."], "caution": "The crystal's structure or ground state is in some doubt; see the notes after the results.", "structure": {"cell": {"a": 6.494, "c": 3.376}, "sites": [["Ti", "3f", 0.4037, 0, 0], ["Fe", "3g", 0.751, 0, 0.5], ["Ge", "2d", "1/3", "2/3", 0.5], ["Si", "1a", 0, 0, 0]], "relaxed_in": "r²SCAN", "starting_structure": "a guess, made by putting other elements into another crystal's structure, and relaxing or resizing it with learned potentials"}, "values": {"mean_charges_e": {"Ti": 1.37, "Fe": -0.26, "Ge": -1.32, "Si": -0.7}, "mean_basin_volumes_Å3": {"Ti": 10.1, "Fe": 13.5, "Ge": 18.9, "Si": 14.8}}, "ground_state": {"method": "r²SCAN", "program": "our DFT code", "energy_above_hull_meV_per_atom": 0, "magnetic_order": "antiferromagnetic"}, "notes_on_the_results": {"notes": ["The remaining notes are on the crystal's structure and ground state.", "In its magnetic order, a distortion strains the crystal by up to 0.4% and shifts atoms by up to 0.01 Å, which is averaged out in the structure that is given."]}, "run_times": {"this_property": ["Our DFT code, r²SCAN single point with Bader charges (18 atoms, 480 k-points, spin-polarised): 86 s on 16 vCPUs (AMD EPYC)."]}}